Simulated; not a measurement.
{"formula": "Ag2B2SeS3", "space_group": "C2", "property": "elastic stiffness", "method": {"name": "r²SCAN, from the stresses under strains of about 1% with the atoms relaxed, at 0 K", "program": "dft", "known_error": "In our tests of r²SCAN on semiconductors and insulators without moments, the bulk modulus was typically 6% from the measured one (167 crystals), and the shear modulus 4%, mostly too high (57)."}, "notes": ["The constants are the independent ones, in Voigt's notation, with x along a and y in the plane of a and b.", "The first three moduli are a polycrystal's, as Hill's means of Reuss's and Voigt's bounds, and they give the sound speeds and the Debye temperature. The hydrostatic bulk modulus is a single crystal's, in the limit of zero pressure. The minimum conductivity is Cahill's estimate of what vibrations alone would carry in the same solid fully disordered, at high temperature, and isn't the crystal's.", "An elastically stable crystal can still have unstable vibrations.", "The remaining notes are on the crystal's structure and ground state.", "r²SCAN puts Cu's and Ag's filled d levels too high, so such a compound's gap is typically 0.6 to 1.1 eV too narrow, and can close."], "values": {"bulk_modulus_GPa": 90.3, "shear_modulus_GPa": 26.4, "young_modulus_GPa": 72.2, "poisson_ratio": 0.37, "elastically_stable": true, "elastic_constants_GPa": {"C11": 101, "C12": 70.3, "C13": 75.5, "C22": 141, "C23": 78.3, "C33": 148, "C44": 25.9, "C55": 25.9, "C66": 32.0, "C15": -10.6, "C25": 2.2, "C35": -3.4, "C46": -9.0}, "density_g_per_cm3": 5.1, "hydrostatic_bulk_modulus_GPa": 87.4, "bulk_modulus_bounds_GPa": [87.4, 93.2], "shear_modulus_bounds_GPa": [25.0, 27.9], "universal_anisotropy_index": 0.64, "bulk_over_shear_modulus": 3.42, "young_moduli_along_x_y_z_GPa": [49.3, 82.3, 84.6], "linear_compressibilities_along_x_y_z_per_TPa": [7.07, 2.45, 1.91], "longitudinal_sound_speed_km_per_s": 4.96, "transverse_sound_speed_km_per_s": 2.28, "mean_sound_speed_km_per_s": 2.57, "debye_temperature_K": 298, "minimum_lattice_thermal_conductivity_W_per_m_K": 0.81}, "structure": {"cell": {"a": 10.075, "b": 5.472, "c": 5.699, "beta": 121.21}, "sites": [["Ag", "4c", 0.1391, 0, 0.8991], ["B", "4c", 0.1289, 0.463, 0.3893], ["Se", "2a", 0, 0.6348, 0], ["S", "2b", 0, 0.296, 0.5], ["S", "4c", 0.2593, 0.2235, 0.3529]], "relaxed_in": "r²SCAN", "starting_structure": "a guess, made by putting other elements into a known structure and scaling its cell"}, "ground_state": {"method": "r²SCAN", "program": "dft", "energy_above_hull_meV_per_atom": 83, "magnetic_order": "none"}, "run_times": {"this_property": ["r²SCAN relaxation in a fixed cell for the elastic constants, 9 runs (8 atoms, 135 k-points): from 9 s (3 steps) to 22 s (6 steps) on 16 vCPUs, summing to 2.4 min."]}}